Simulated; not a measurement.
{"property": "nucleation of a metal on a surface: a small cluster, flat against heaped", "metal": "Co", "atoms": 4, "substrate": "bare monoclinic ZrO₂(-111)", "series": ["Co clusters on bare monoclinic ZrO₂(-111), by the number of atoms", "Clusters of 4 atoms on bare monoclinic ZrO₂(-111), by the metal", "Clusters of 4 Co atoms, by the substrate"], "slab": "The slab was cut from the bulk crystal, with 3 trilayers, of which the lowest is held. Its back is bare and relaxed. Its cell has 108 atoms.", "method": "Plane-wave PAW DFT, with a dipole correction, a 2×2 k-mesh and 0.03 eV of Gaussian smearing, from which the energies are extrapolated to none. r²SCAN+rVV10 (cutoff 570 eV) chose the structures. PBEsol (510 eV) and rev-vdW-DF2 (510 eV) relaxed those again wherever they give a value, with no wider search. All are on r²SCAN+rVV10's lattice. HSE06+D3(BJ) (510 eV) gives single points on r²SCAN+rVV10's structures. In the DFT code each final energy had a search for lower electronic states with collinear spins, which doesn't try every magnetic order. There is no spin–orbit, zero-point or thermal term, and no vibrations were calculated. The free atom is in each method's lowest state, which needn't be the real atom's.", "search": "The learned potentials PET-MAD-S v1.6.0 and PET-OMat-S v1.0.0 (with D3) and a third one relaxed 450 random, grown and altered starts, and any that split or came within 4.3 Å of its periodic image was dropped. r²SCAN+rVV10 at 450 eV on a 1×1 k-mesh shifted off Γ began to relax 21 of their low structures, and went on with 9, of which 4 had the full settings. A potential also chose some of the relaxations' steps, but every structure here ends on DFT's own forces (at most 0.06 eV/Å, or 0.08 in the other relaxed methods).", "definitions": "A cluster is heaped if an atom sits on top of others, or stands over 1.2 Å above one and clearly further from the slab, so an upright one counts. Any other is called flat, and can be tilted, puckered or even three-dimensional. Either may be a saddle. One under which a bond of the slab has parted counts apart, as reacted. Reactions, alloying and defects weren't searched for. But for their difference, the energies are of the lower of flat and heaped, and a positive binding is a gain.", "known_errors": "This method missed our own marks against measurements. In r²SCAN+rVV10, dimers' binding on metals had a median error of 47% (0.09 eV; always guessing the measured median gives 34%), too strong in 6 of 14, with the right sign in 10 of 11 changes over 0.1 eV. Lone atoms' binding, nearly all on metals, had a median error of 26% (0.53 eV; always guessing the measured median gives 15%), too strong in 21 of 26, with the right sign in 48 of 62 changes over 0.1 eV. Whether the flat cluster of six is the lower gave the observed wetting in 50 of 59 pairs, and wrongly said 'wets' in 9 and 'does not wet' in 0, while guessing that metals alone are wetted gets 50. No nitride, silica or passivated face was among these. A search of twice the effort from another seed, on 25 random pairs of this sort, ended over 0.1 eV lower for 8 of 129 structures and as much higher for 1 (by at most 1.2 eV, or 11% of that one's binding against free atoms). It found 6 forms that the first hadn't, and missed 3. With a denser mesh (and a metal one layer thicker) or a wider sheet, the binding per atom of 12 clusters of four against free atoms moved by at most 0.09 eV (2%). Heaped less flat moved by at most 0.11 eV (10% of its mean size), but for one case whose new search missed the lowest heap, by 2.0 eV.", "doubts": ["Some of these results are doubtful; see the notes after them."], "energies_eV": {"heaped less flat, for the whole cluster (positive if flat is lower)": {"r²SCAN+rVV10": 0.17, "PBEsol": -0.26, "rev-vdW-DF2": -0.3, "HSE06+D3(BJ)": 0.54}, "binding per atom, against lone adatoms": {"r²SCAN+rVV10": 1.01, "PBEsol": 1.64, "rev-vdW-DF2": 1.48, "HSE06+D3(BJ)": 0.8}, "binding of the last atom, against a lone adatom": {"r²SCAN+rVV10": 1.29, "PBEsol": 2.17, "rev-vdW-DF2": 2.02}, "energy per atom over the bulk metal": {"r²SCAN+rVV10": 1.82, "PBEsol": 2.06, "rev-vdW-DF2": 1.9}, "binding per atom, against free atoms": {"r²SCAN+rVV10": 3.07, "PBEsol": 3.76, "rev-vdW-DF2": 3.27, "HSE06+D3(BJ)": 2.33}, "binding against two clusters, of 2 and 2 atoms": {"r²SCAN+rVV10": 1.35, "PBEsol": 2.43, "rev-vdW-DF2": 2.2, "HSE06+D3(BJ)": 0.78}}, "agreement_on_the_sign": {"heaped less flat, for the whole cluster (positive if flat is lower)": "the methods disagree", "binding per atom, against lone adatoms": "all 4 methods agree"}, "structures_in_r²SCAN+rVV10": {"surface_cell_ang": [[11.97, 0.0], [-4.98, 11.11]], "flat": {"shape": "planar", "raised_atoms": 0, "distances_between_neighbours_ang": [2.27, 2.27, 2.29, 2.45, 2.8], "each_atom's_nearest_in_the_slab_ang": ["O 2.02, O 2.24", "O 2.05", "O 2.02", "O 1.87"], "heights_over_the_clean_slab's_highest_atom_but_H_ang": [0.58, 0.84, 1.06, 1.24], "largest_move_of_a_slab_atom_but_H_ang": 0.49, "bader_charge_e": 0.53, "atoms'_Hirshfeld_moments_muB": [2.0, 1.8, 2.0, 2.3], "moment_of_the_cell_muB": 8.0, "highest_filled_and_lowest_empty_level_on_the_mesh_from_the_vacuum_eV": [-4.15, -3.17], "binding_within_the_cluster_lifted_off_and_frozen_eV": 6.9, "binding_of_that_frozen_cluster_to_the_slab_eV": 5.38, "distance_to_its_periodic_image_ang": 8.4, "atoms_from_its_middle_ang": ["Co -0.28 2.15 -0.35", "Co -0.95 0.00 -0.09", "Co 1.33 -0.09 0.13", "Co -0.10 -2.06 0.31"], "nearest_slab_atoms_ang": ["O -1.05 -3.13 -0.89", "O 2.65 -0.39 -1.37", "O -0.44 4.09 -0.91", "O -1.39 -0.54 -2.01", "O -0.62 1.91 -2.55", "Zr 0.59 0.07 -2.27", "Zr 0.77 3.47 -2.49", "Zr -2.59 1.30 -2.07", "O -3.77 -0.34 -1.35", "O 1.90 -4.03 -1.38", "Zr -2.68 -2.22 -1.85", "O 2.60 3.46 -1.41", "O -3.17 3.38 -1.48", "Zr 0.08 -3.94 -2.45", "O 1.08 -1.96 -2.85"]}, "heaped": {"shape": "three-dimensional", "raised_atoms": 1, "distances_between_neighbours_ang": [2.22, 2.24, 2.27, 2.49, 2.63], "each_atom's_nearest_in_the_slab_ang": ["O 1.91, O 2.13", "O 1.92", "O 2.00, O 2.08", "O 3.63"], "heights_over_the_clean_slab's_highest_atom_but_H_ang": [0.7, 0.92, 0.54, 2.15], "largest_move_of_a_slab_atom_but_H_ang": 0.37, "bader_charge_e": 0.52, "atoms'_Hirshfeld_moments_muB": [1.7, 1.3, 1.7, 1.7], "moment_of_the_cell_muB": 6.0, "highest_filled_and_lowest_empty_level_on_the_mesh_from_the_vacuum_eV": [-3.78, -3.07], "binding_within_the_cluster_lifted_off_and_frozen_eV": 6.69, "binding_of_that_frozen_cluster_to_the_slab_eV": 5.43, "distance_to_its_periodic_image_ang": 9.4, "atoms_from_its_middle_ang": ["Co -0.64 -1.60 -0.38", "Co 1.41 -0.21 -0.15", "Co -0.35 1.71 -0.54", "Co -0.42 0.10 1.07"], "nearest_slab_atoms_ang": ["O -1.04 -3.35 -1.02", "O 2.64 -0.84 -1.49", "O -0.46 3.64 -1.04", "O -0.65 1.47 -2.58", "O -1.42 -0.97 -2.25", "Zr 0.56 -0.33 -2.44", "Zr 0.77 3.06 -2.61", "Zr -2.74 -2.61 -2.03", "Zr -2.63 0.83 -2.22", "Zr 3.69 1.15 -1.94", "O 1.07 -2.36 -3.01", "O -3.19 2.95 -1.60"]}}, "states_in_HSE06+D3(BJ)": {"flat": {"moment_of_the_cell_muB": 8.0, "highest_filled_and_lowest_empty_level_on_the_mesh_from_the_vacuum_eV": [-4.24, -2.72]}, "heaped": {"moment_of_the_cell_muB": 6.0, "highest_filled_and_lowest_empty_level_on_the_mesh_from_the_vacuum_eV": [-4.27, -2.66]}, "clean slab": {"band_edges_from_the_vacuum_on_a_2x2_mesh_through_Gamma_eV": [-7.54, -2.34]}, "D3's_part_of_heaped_less_flat_which_can_jump_with_coordination_eV": 0.12}, "lone_adatom": {"binding_against_the_free_atom_eV": {"r²SCAN+rVV10": 2.06, "PBEsol": 2.12, "rev-vdW-DF2": 1.79, "HSE06+D3(BJ)": 1.53}, "in_r²SCAN+rVV10": {"each_atom's_nearest_in_the_slab_ang": ["O 1.92"], "heights_over_the_clean_slab's_highest_atom_but_H_ang": [0.76], "largest_move_of_a_slab_atom_but_H_ang": 0.19, "bader_charge_e": 0.2, "atoms'_Hirshfeld_moments_muB": [2.7], "moment_of_the_cell_muB": 3.0, "highest_filled_and_lowest_empty_level_on_the_mesh_from_the_vacuum_eV": [-4.47, -2.85]}}, "free_atom's_unpaired_electrons": {"r²SCAN+rVV10": 3.0, "PBEsol": 3.0, "rev-vdW-DF2": 3.0, "HSE06+D3(BJ)": 3.0}, "bulk_metal_cohesive_energy_eV": {"r²SCAN+rVV10": 4.89, "PBEsol": 5.82, "rev-vdW-DF2": 5.17}, "fcc_Co_over_the_hcp_that_is_the_reference_eV": {"r²SCAN+rVV10": -0.04, "PBEsol": 0.02, "rev-vdW-DF2": 0.02}, "clean_slab_in_r²SCAN+rVV10": {"band_edges_from_the_vacuum_on_a_2x2_mesh_through_Gamma_eV": [-6.85, -2.73]}, "other_runs": "Those of the lone adatom, the clean slab and the other references are in this pair's record of two atoms, and each smaller cluster's in its own.", "notes_on_the_results": {"doubts": ["With 1 Co a reacted structure lies lower in r²SCAN+rVV10, so the intact ones that the energies use are only metastable.", "The program questioned the state or energy of the flat cluster in HSE06+D3(BJ) (dispersion_reference_change) and the heaped cluster in HSE06+D3(BJ) (dispersion_reference_change)."]}, "run_times": ["relaxations with a learned potential, and not DFT, 5 runs (112 atoms): 1 to 19 s each on one shared H100.", "search for a cluster's structures on the learned potential PET-MAD-S v1.6.0 (112 atoms): 538 s on 8 vCPUs (Intel Xeon).", "search for a cluster's structures on the learned potential PET-OMat-S v1.0.0 (112 atoms): 355 s on 8 vCPUs (Intel Xeon).", "r²SCAN+rVV10 points of a first look at a cluster, in the DFT code, 6 runs (112 atoms): 277 to 927 s each on 8 vCPUs (AMD EPYC, AMD EPYC 9755, Intel Xeon).", "r²SCAN+rVV10 points of a first look at a cluster (first steps chosen on PET-MAD-S v1.6.0, corrected to them), in the DFT code, 6 runs (112 atoms): 228 to 744 s each on 8 vCPUs (AMD EPYC, AMD EPYC 9755, Intel Xeon).", "r²SCAN+rVV10 points of a first look at a cluster (first steps chosen on PET-OMat-S v1.0.0, corrected to them), in the DFT code, 9 runs (112 atoms): 329 to 1,074 s each on 8 vCPUs (AMD EPYC, AMD EPYC 9755, Intel Xeon).", "r²SCAN+rVV10 points that relax a cluster (first steps chosen on PET-OMat-S v1.0.0, corrected to them), in the DFT code, 6 runs (112 atoms): 248 to 2,062 s each on 8 vCPUs (AMD EPYC, Intel Xeon).", "r²SCAN+rVV10 points that relax a cluster, in the DFT code, 3 runs (112 atoms): 1,558 to 4,279 s each on 8 vCPUs (Intel Xeon).", "r²SCAN+rVV10 points that relax a cluster, with the search for lower states (first steps chosen on PET-OMat-S v1.0.0, corrected to them), in the DFT code, 3 runs (112 atoms): 1,821 to 2,434 s each on 16 vCPUs (AMD EPYC, Intel Xeon).", "r²SCAN+rVV10 points that relax a cluster, with the search for lower states, in the DFT code (112 atoms): 3,352 s on 16 vCPUs (AMD EPYC).", "PBEsol points that relax a cluster, with the search for lower states (first steps chosen on PET-OMat-S v1.0.0, corrected to them), in the DFT code, 2 runs (112 atoms): 930 to 1,012 s each on 16 vCPUs (AMD EPYC).", "rev-vdW-DF2 points that relax a cluster, with the search for lower states (first steps chosen on PET-OMat-S v1.0.0, corrected to them), in the DFT code, 2 runs (112 atoms): 1,373 to 1,424 s each on 16 vCPUs (Intel Xeon).", "HSE06+D3(BJ) single point of a cluster on its slab, with the search for lower states, in the DFT code, 2 runs (112 atoms): 278 to 305 s each on one H100.", "r²SCAN+rVV10 single points of a cluster lifted off its slab, with the search for lower states, in the DFT code, 2 runs (4 atoms): 965 to 1,104 s each on 8 vCPUs (Intel Xeon)."]}